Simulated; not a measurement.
{"series": "Guests in place of O at the (100) twin boundary of HfO2 (monoclinic)", "what_changes": "the guest or its charge", "about": "These values are gathered from the members' own records, and the series may have further members that aren't given here. A pair of members is compared in the methods that have both. The methods disagree on it if two put it in opposite orders, each by more than any stated margin, and it's otherwise too close to tell if one is within that margin. Signs are counted likewise. A percentage is null where the mean size is within the margin. Agreement between methods doesn't show that they're right.", "quantities": [{"quantity": "segregation energy, in eV: the guest's lowest form at the boundary less its lowest in the bulk, so negative where it's bound", "methods_and_checks": ["r²SCAN relaxations, from a learned potential's search, with the other methods as single points on those structures, scaled to their own lattices. They're at 0 K, with one guest in a small periodic cell. DD-PBE0 is the dielectric-dependent hybrid, with 22.0% of exact exchange, from r²SCAN's ε∞ of the crystal. A guest is kept to its named sort of site, in the bulk too, though it may prefer another. In our tests on 5 cases in oxides, twice the area moved the lowest segregation energy by 0.07 eV on average (12% of the mean size, and at most 0.29 eV). Harder searches on other potentials found a form over 0.05 eV lower, in the bulk or at the boundary, in none of 12 random cases. Our segregation energies in oxides have no lab check, as we found no usable measurement."], "members": [{"member": "N in place of O, at charge -1", "r²SCAN": -0.05, "HSE06": -0.05, "DD-PBE0": -0.05, "PBEsol": -0.05}, {"member": "F in place of O, at charge +1", "r²SCAN": -0.02, "HSE06": -0.02, "DD-PBE0": -0.02, "PBEsol": -0.02}], "agreement": {"margin": 0.05, "all methods": {"on_each_member's_sign": {"agree": 0, "disagree": 0, "too_close_to_tell": 2}, "on_each_pair's_order": {"agree": 0, "disagree": 0, "too_close_to_tell": 1}}, "HSE06 against r²SCAN": {"on_each_member's_sign": {"agree": 0, "disagree": 0, "too_close_to_tell": 2}, "on_each_pair's_order": {"agree": 0, "disagree": 0, "too_close_to_tell": 1}, "mean_difference": 0.0, "mean_absolute_difference_as_percent_of_the_mean_size": null, "mean_absolute_difference_in_changes_between_members_as_percent_of_their_mean_size": null}, "DD-PBE0 against r²SCAN": {"on_each_member's_sign": {"agree": 0, "disagree": 0, "too_close_to_tell": 2}, "on_each_pair's_order": {"agree": 0, "disagree": 0, "too_close_to_tell": 1}, "mean_difference": 0.0, "mean_absolute_difference_as_percent_of_the_mean_size": null, "mean_absolute_difference_in_changes_between_members_as_percent_of_their_mean_size": null}, "PBEsol against r²SCAN": {"on_each_member's_sign": {"agree": 0, "disagree": 0, "too_close_to_tell": 2}, "on_each_pair's_order": {"agree": 0, "disagree": 0, "too_close_to_tell": 1}, "mean_difference": 0.0, "mean_absolute_difference_as_percent_of_the_mean_size": null, "mean_absolute_difference_in_changes_between_members_as_percent_of_their_mean_size": null}}}]}